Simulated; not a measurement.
{"material": "Fm-3m Ag(110) on P2₁/m ZrS₃(001)", "family": "metals on semiconductors and insulators", "design": {"substrate": "ZrS3", "film": "Ag", "fit": 1}, "method": "One abrupt interface between two stoichiometric slabs in vacuum, at 0 K, with the film strained to the substrate. Indices are on the axes of each space group's standard setting. Each crystal was relaxed beforehand in r²SCAN+rVV10 in VASP. The learned potential PET-MAD ranked its faces and endings, and with D3 chose the arrangement, and but for magnetic metals and some other magnets set the film's thinning and inner displacements and each slab's far face, which DFT holds as they are. r²SCAN+rVV10 in our DFT code (PAW, 480 eV, dipole correction) relaxed up to 6 Å on each side of the interface, and the same atoms of each slab alone, for up to three pairs of endings. The values are those of the pair with the highest work of separation less the cost of its two cuts, which is the potential's less what the bare slabs gain in DFT. Band edges are those of the unstrained bulk crystals in HSE06, plus any spin–orbit shift from r²SCAN in VASP, lined up by the atoms' potentials in each slab's middle, and followed to the interface along any field there.", "check_against_measurements": {"summary": "The barriers were compared with published measurements on 249 pairs, whatever face was measured and with a pair's two barriers related by its measured gap, and were 0.45 eV off for electrons and 0.53 for holes (root mean square), with the largest misses on wide gaps. Their differences between two substrates under one metal beat predicting none, though for electrons only narrowly without the gaps of over 5 eV, but those between two metals on one substrate didn't: they were 0.44 eV off against 0.38, though 70% of those measured at 0.2 eV or more had the right sign. The works were compared with those of 62 pairs, mostly from liquid drops on ceramics or glass and then raised by 28% (the median by which the solid metals' calculated surface energies exceed their liquids' measured surface tensions), and were 0.76 J/m² too high on average, most of all on nitrides, SiC and diamond, and their differences were worse than predicting none (1.04 against 0.54 J/m²). The dipole is unchecked. Where two metals' barriers were calculated to differ by 0.65 eV or more, the measured difference was typically a third of that, so a ranking of metals is the calculation's, and may not hold in real contacts. The 25 electron barriers that were calculated at 0.6 eV or less, with 1.5 eV or more for holes, were 0.5 eV too low on average. About a fifth of the library was added after this comparison: most of its magnets, ordered alloys and semimetals, every crystal of over 24 atoms, and those with Pr, Nd or a noble gas. Eleven electron barriers with those metals, seven of them Cr's, were then 0.77 eV off, or 0.43 without Cr on BN, which was 2.2 eV too low. Three more were stopped unfinished.", "properties": {"electron barrier": {"bar": "missed, with an error in a change of substrate of 0.63 eV, against a bar of 0.40 and 1.31 for predicting no change", "least_change_taken_as_resolved": "0.65 eV"}, "hole barrier": {"bar": "missed, with an error in a change of substrate of 0.80 eV, against a bar of 0.40 and 1.71 for predicting no change", "least_change_taken_as_resolved": "0.8 eV"}}, "failed": {"a barrier's change between two metals on one substrate": "an error of 0.44 eV, against a bar of 0.40 and 0.38 for predicting no change", "work of separation": "an error in a change of 1.04 J/m², against a bar of 0.45 and 0.54 for predicting no change"}}, "known_limit": "Against measurements of liquid metals on crystals with a gap, this method's works of separation did worse than predicting no change. They are those of ideal, clean faces, and can be many times the measured ones, above all on diamond, SiC and nitrides.", "warnings": ["Nothing tests how far the two crystals would react in time, or whether this interface could be grown. Other faces, endings or oxygen contents can give very different values."], "caution": "Some of these results are doubtful; see the notes after them.", "substrate": {"formula": "ZrS3", "space_group": "P2_1/m", "lattice_lengths_A": [5.143, 3.637, 9.022], "face": "(001)", "cells_in_the_ending": 1, "outer_planes_before_relaxing": "S₂, Zr at 1.6 Å, S at 2.5 Å", "on_the_relaxed_bare_face": "each element's outermost atom lies at a depth of 0.0 Å for S and 1.6 Å for Zr", "hse06_gap_eV": 1.97, "r2scan_rvv10_gap_without_spin_orbit_coupling_eV": 1.43, "spin_orbit_coupling_included": true, "bare_ionisation_energy_eV": 6.61, "bare_electron_affinity_eV": 4.64}, "film": {"formula": "Ag", "space_group": "Fm-3m", "lattice_lengths_A": [4.083, 4.083, 4.083], "face": "(110)", "cells_in_the_ending": 1, "outer_planes_before_relaxing": "Ag, Ag at 1.4 Å, Ag at 2.9 Å", "note": "The lattice lengths are the unstrained crystal's, and the bare levels the strained film's.", "bare_work_function_eV": 4.14}, "fit": "3 cells of Ag(110) on 2 of ZrS₃(001), with [1-1-2] along [100], in 37.4 Å² and 72 atoms; the film is strained by +2.9% and +2.9% in the plane and −1.8% along its normal", "values": {"electron_barrier_eV": 0.21, "hole_barrier_eV": 1.76, "work_of_separation_J_per_m2": 0.89, "shortest_distance_across_A": 2.58, "interface_dipole_eV": -0.71}, "standard_errors": {"electron_barrier_eV": 0.2, "hole_barrier_eV": 0.2, "interface_dipole_eV": 0.2}, "definitions": {"electron_barrier_eV": "The substrate's conduction edge less the Fermi level.", "hole_barrier_eV": "The Fermi level less the substrate's valence edge.", "work_of_separation_J_per_m2": "The energy to part the interface into two relaxed slabs, with the film still strained.", "shortest_distance_across_A": "The shortest distance between an atom of the substrate and one of the film.", "interface_dipole_eV": "How far joining raises the film's levels against the substrate's, from where a common vacuum level puts them.", "standard_errors": "Rough allowances for tied endings, a field in a slab, charge in r²SCAN's bands or a semimetal's gap on the k-mesh. They aren't statistical, and leave out the method's own error."}, "search": ["the learned potential PET-MAD, with D3's dispersion, relaxed 32 placings, and has a work of separation of 0.94 J/m² for this one", "ZrS₃ ends, before relaxing and in one cell of its face, in S₂, Zr at 1.6 Å, S at 2.5 Å"], "other_endings": [], "bonding": "shortest distance across 2.58 Å (Ag–S, the film's atom first); contacts within 1.17 times their covalent radii and 0.7 Å of both atoms' shortest: Ag–S 10.7 per nm² at 2.58–2.89 Å", "structure": {"cell_A": [[0.0, 5.143, 0.0], [-7.273, 0.0, 0.0], [0.0, 0.0, 50.4]], "symbols": "S S Zr S S Zr S S S S Zr S S Zr S S S S Zr S S Zr S S S S Zr S S Zr S S S S Zr S S Zr S S S S Zr S S Zr S S Ag Ag Ag Ag Ag Ag Ag Ag Ag Ag Ag Ag Ag Ag Ag Ag Ag Ag Ag Ag Ag Ag Ag Ag", "substrate_atoms": 48, "positions_from_the_learned_potential_A": [[-2.73, 5.06, 7.32], [-2.73, 1.98, 7.32], [-0.91, 0.95, 8.89], [-0.91, 3.52, 9.81], [-2.73, 0.94, 10.76], [-2.73, 3.52, 11.67], [-0.91, 2.47, 13.23], [-0.91, 4.54, 13.25], [-2.73, 1.09, 16.27], [-2.73, 3.15, 16.29], [-0.91, 2.11, 17.85], [-0.91, 4.68, 18.75], [-2.73, 2.11, 19.72], [-2.73, 4.68, 20.62], [-0.91, 3.64, 22.18], [-0.91, 0.56, 22.19], [-2.73, 2.25, 25.21], [-2.73, 4.31, 25.23], [-0.91, 3.27, 26.79], [-0.91, 0.7, 27.75], [-2.71, 3.27, 28.66], [-2.78, 0.7, 29.58], [-0.91, 4.84, 31.18], [-0.91, 1.76, 31.11], [-6.36, 5.06, 7.32], [-6.37, 1.98, 7.32], [-4.55, 0.95, 8.89], [-4.55, 3.52, 9.81], [-6.37, 0.94, 10.76], [-6.36, 3.52, 11.67], [-4.55, 2.47, 13.23], [-4.55, 4.54, 13.25], [-6.36, 1.09, 16.27], [-6.36, 3.15, 16.29], [-4.55, 2.11, 17.85], [-4.55, 4.68, 18.75], [-6.36, 2.11, 19.72], [-6.36, 4.68, 20.62], [-4.55, 3.64, 22.18], [-4.55, 0.56, 22.19], [-6.36, 2.25, 25.21], [-6.36, 4.31, 25.23], [-4.55, 3.27, 26.79], [-4.55, 0.7, 27.71], [-6.38, 3.27, 28.66], [-6.31, 0.7, 29.58], [-4.53, 4.54, 31.08], [-4.55, 1.99, 31.05], [-5.44, 3.84, 43.08], [-5.44, 1.27, 41.83], [-5.44, 3.84, 40.33], [-5.44, 1.27, 38.95], [-5.43, 3.84, 37.55], [-5.45, 1.28, 36.13], [-5.47, 3.87, 34.71], [-5.43, 1.32, 33.38], [-0.59, 0.41, 43.08], [-0.59, 2.98, 41.83], [-0.59, 0.41, 40.33], [-0.59, 2.99, 38.95], [-0.6, 0.42, 37.54], [-0.59, 2.99, 36.14], [-0.6, 0.42, 34.7], [-0.61, 2.99, 33.39], [-3.02, 2.12, 43.08], [-3.01, 4.7, 41.83], [-3.01, 2.13, 40.33], [-3.02, 4.7, 38.95], [-3.02, 2.12, 37.55], [-3.01, 4.7, 36.1], [-3.01, 2.12, 34.72], [-3.07, 4.67, 33.33]], "relaxed_positions_A": [[-2.73, 5.06, 7.32], [-2.73, 1.98, 7.32], [-0.91, 0.95, 8.89], [-0.91, 3.52, 9.81], [-2.73, 0.94, 10.76], [-2.73, 3.52, 11.67], [-0.91, 2.47, 13.23], [-0.91, 4.54, 13.25], [-2.73, 1.09, 16.27], [-2.73, 3.15, 16.29], [-0.91, 2.11, 17.85], [-0.91, 4.68, 18.75], [-2.73, 2.11, 19.72], [-2.73, 4.68, 20.62], [-0.91, 3.64, 22.18], [-0.91, 0.56, 22.19], [-2.73, 2.25, 25.21], [-2.73, 4.31, 25.23], [-0.91, 3.27, 26.79], [-0.9, 0.7, 27.75], [-2.72, 3.27, 28.65], [-2.8, 0.7, 29.59], [-0.9, 4.84, 31.18], [-0.9, 1.77, 31.11], [-6.36, 5.06, 7.32], [-6.37, 1.98, 7.32], [-4.55, 0.95, 8.89], [-4.55, 3.52, 9.81], [-6.37, 0.94, 10.76], [-6.36, 3.52, 11.67], [-4.55, 2.47, 13.23], [-4.55, 4.54, 13.25], [-6.36, 1.09, 16.27], [-6.36, 3.15, 16.29], [-4.55, 2.11, 17.85], [-4.55, 4.68, 18.75], [-6.36, 2.11, 19.72], [-6.36, 4.68, 20.62], [-4.55, 3.64, 22.18], [-4.55, 0.56, 22.19], [-6.36, 2.25, 25.21], [-6.36, 4.31, 25.23], [-4.55, 3.27, 26.79], [-4.54, 0.7, 27.69], [-6.37, 3.27, 28.66], [-6.28, 0.7, 29.6], [-4.52, 4.54, 31.05], [-4.53, 2.0, 31.03], [-5.46, 3.84, 43.05], [-5.46, 1.27, 41.8], [-5.46, 3.84, 40.31], [-5.46, 1.27, 38.92], [-5.45, 3.85, 37.51], [-5.48, 1.28, 36.09], [-5.51, 3.87, 34.68], [-5.46, 1.34, 33.34], [-0.62, 0.41, 43.05], [-0.61, 2.98, 41.8], [-0.61, 0.41, 40.31], [-0.62, 2.98, 38.92], [-0.62, 0.41, 37.52], [-0.62, 2.99, 36.13], [-0.64, 0.42, 34.68], [-0.65, 3.01, 33.4], [-3.04, 2.12, 43.05], [-3.04, 4.69, 41.8], [-3.04, 2.13, 40.31], [-3.04, 4.7, 38.92], [-3.05, 2.12, 37.51], [-3.05, 4.7, 36.08], [-3.05, 2.12, 34.69], [-3.13, 4.67, 33.31]], "largest_force_eV_per_A": 0.032}, "notes_on_the_results": {"warnings": ["The Fermi level has reached r²SCAN's own conduction band, whose carriers hold it back, so the barriers are less sure. The edges are read just behind the relaxed atoms."]}, "run_times": ["structure search with the learned potential PET-MAD and D3 (72 atoms): 107 s on 16 vCPUs (AMD EPYC).", "r²SCAN+rVV10 potentials and edges of a bulk crystal in our DFT code (8 atoms): 8 s on 16 vCPUs (AMD EPYC).", "HSE06 band edges of a bulk crystal in our DFT code (8 atoms): 9 s on 16 vCPUs (AMD EPYC).", "r²SCAN+rVV10 relaxation of a slab in our DFT code, 3 runs (24 to 72 atoms): 25 to 124 s each on 16 vCPUs (AMD EPYC, Intel Xeon).", "r²SCAN+rVV10 single point of a slab in our DFT code, 3 runs (24 to 72 atoms): 27 to 220 s each on 16 vCPUs (AMD EPYC, Intel Xeon)."]}